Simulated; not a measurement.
{"material": "P6₃/mmc MoS₂(0001) on F-43m ZnSe(110)", "family": "junctions of semiconductors and insulators", "design": {"substrate": "ZnSe", "film": "MoS2", "fit": 1}, "method": "One abrupt interface between two stoichiometric slabs in vacuum, at 0 K, with the film strained to the substrate. Indices are on the axes of each space group's standard setting. Each crystal was relaxed beforehand in r²SCAN+rVV10 in VASP. The learned potential PET-MAD ranked its faces and endings, and with D3 chose the arrangement, and but for magnetic metals and some other magnets set the film's thinning and inner displacements and each slab's far face, which DFT holds as they are. r²SCAN+rVV10 in our DFT code (PAW, 480 eV, dipole correction) relaxed up to 6 Å on each side of the interface, and the same atoms of each slab alone, for up to three pairs of endings. The values are those of the pair with the highest work of separation less the cost of its two cuts, which is the potential's less what the bare slabs gain in DFT. Band edges are those of the unstrained bulk crystals in HSE06, plus any spin–orbit shift from r²SCAN in VASP, lined up by the atoms' potentials in each slab's middle, and followed to the interface along any field there.", "check_against_measurements": {"summary": "The valence offsets were compared with published measurements on 103 pairs, whatever face was measured, and the conduction offsets on 40, many of them derived from measured gaps. They were 0.91 and 0.93 eV off (root mean square). Half of the valence offsets were within 0.38 eV, but 19 missed by over 1 eV, and the worst by 3.9 eV. Sorted afterwards, those with a face that is said to be made neutral by a partly filled plane, or with a warning of a field, did no better than predicting no change, and those with a gap of over 6 eV were about 1.2 eV off. The work and the dipole are unchecked. About a fifth of the library was added after this comparison: most of its magnets, ordered alloys and semimetals, every crystal of over 24 atoms, and those with Pr, Nd or a noble gas.", "properties": {"valence offset": {"bar": "missed, with a mean error in a change of 0.92 eV, against a bar of 0.35 and 1.76 for predicting no change", "least_change_taken_as_resolved": "0.95 eV"}, "conduction offset": {"bar": "missed, with a mean error in a change of 0.70 eV, against a bar of 0.35 and 1.42 for predicting no change", "least_change_taken_as_resolved": "0.95 eV"}}}, "known_limit": "Our DFT code often warns that a k-mesh, which is shifted off Γ, lacks the crystal's symmetry. For 107 bulk crystals with that warning, the HSE06 gaps were within 0.1 eV of VASP's. Its effect on the slabs is untested.", "warnings": ["Nothing tests how far the two crystals would react in time, or whether this interface could be grown. Other faces, endings or oxygen contents can give very different values."], "substrate": {"formula": "ZnSe", "space_group": "F-43m", "lattice_lengths_A": [5.645, 5.645, 5.645], "face": "(110)", "cells_in_the_ending": 1, "outer_planes_before_relaxing": "ZnSe, ZnSe at 2.0 Å", "on_the_relaxed_bare_face": "each element's outermost atom lies at a depth of 0.0 Å for Se and 0.6 Å for Zn", "hse06_gap_eV": 2.34, "r2scan_rvv10_gap_without_spin_orbit_coupling_eV": 1.87, "spin_orbit_coupling_included": true, "bare_ionisation_energy_eV": 6.18, "bare_electron_affinity_eV": 3.84}, "film": {"formula": "MoS2", "space_group": "P6_3/mmc", "lattice_lengths_A": [3.175, 3.175, 12.402], "face": "(0001)", "cells_in_the_ending": 1, "outer_planes_before_relaxing": "S, Mo at 1.6 Å", "on_the_relaxed_bare_face": "each element's outermost atom lies at a depth of 0.0 Å for S and 1.5 Å for Mo", "note": "The lattice lengths are the unstrained crystal's, and the bare levels the strained film's.", "hse06_gap_eV": 1.45, "r2scan_rvv10_gap_without_spin_orbit_coupling_eV": 1.01, "spin_orbit_coupling_included": true, "bare_ionisation_energy_eV": 5.81, "bare_electron_affinity_eV": 4.36}, "fit": "10 cells of MoS₂(0001) on 4 of ZnSe(110), with [1-100] along [001], in 90.1 Å² and 200 atoms; the film is strained by +2.6% and +0.6% in the plane and −0.3% along its normal", "values": {"valence_offset_eV": 0.42, "conduction_offset_eV": -0.48, "work_of_separation_J_per_m2": 0.24, "shortest_distance_across_A": 3.44, "interface_dipole_eV": 0.05, "alignment": "straddling (type I), with the lower conduction edge in MoS₂ and the higher valence edge in MoS₂"}, "standard_errors": {}, "definitions": {"valence_offset_eV": "The film's valence edge less the substrate's.", "conduction_offset_eV": "The film's conduction edge less the substrate's.", "work_of_separation_J_per_m2": "The energy to part the interface into two relaxed slabs, with the film still strained.", "shortest_distance_across_A": "The shortest distance between an atom of the substrate and one of the film.", "interface_dipole_eV": "How far joining raises the film's levels against the substrate's, from where a common vacuum level puts them."}, "search": ["the learned potential PET-MAD, with D3's dispersion, relaxed 32 placings, and has a work of separation of 0.26 J/m² for this one", "ZnSe ends, before relaxing and in one cell of its face, in ZnSe, ZnSe at 2.0 Å", "MoS₂ ends, before relaxing and in one cell of its face, in S, Mo at 1.6 Å"], "other_endings": [], "bonding": "shortest distance across 3.44 Å (S–Se, the film's atom first); contacts within 1.17 times their covalent radii and 0.7 Å of both atoms' shortest: none", "structure": {"cell_A": [[0.0, 5.645, 0.0], [-15.966, 0.0, 0.0], [0.0, 0.0, 56.0]], "symbols": "Zn Se Zn Se Zn Se Zn Se Zn Se Zn Se Zn Se Zn Se Zn Se Zn Se Zn Se Zn Se Zn Se Zn Se Zn Se Zn Se Zn Se Zn Se Zn Se Zn Se Zn Se Zn Se Zn Se Zn Se Zn Se Zn Se Zn Se Zn Se Zn Se Zn Se Zn Se Zn Se Zn Se Zn Se Zn Se Zn Se Zn Se Zn Se Zn Se Zn Se S Mo S S Mo S S Mo S S Mo S S Mo S S Mo S S Mo S S Mo S S Mo S S Mo S S Mo S S Mo S S Mo S S Mo S S Mo S S Mo S S Mo S S Mo S S Mo S S Mo S S Mo S S Mo S S Mo S S Mo S S Mo S S Mo S S Mo S S Mo S S Mo S S Mo S S Mo S S Mo S S Mo S S Mo S S Mo S S Mo S S Mo S S Mo S S Mo S S Mo S", "substrate_atoms": 80, "positions_from_the_learned_potential_A": [[-9.98, 3.24, 7.19], [-7.99, 4.36, 6.56], [-11.97, 5.63, 8.63], [-9.98, 1.41, 8.73], [-9.98, 2.83, 10.73], [-11.97, 4.25, 10.68], [-11.97, 0.0, 12.7], [-9.98, 1.41, 12.7], [-9.98, 2.82, 14.69], [-11.97, 4.23, 14.69], [-11.97, 0.0, 16.69], [-9.98, 1.41, 16.69], [-9.98, 2.82, 18.68], [-11.97, 4.23, 18.68], [-11.97, 0.01, 20.66], [-9.98, 1.43, 20.69], [-9.97, 2.8, 22.74], [-11.97, 4.23, 22.66], [-11.98, 0.38, 24.23], [-9.97, 1.51, 24.79], [-5.99, 3.24, 7.19], [-3.99, 4.36, 6.56], [-7.98, 5.63, 8.63], [-5.99, 1.41, 8.73], [-5.99, 2.83, 10.73], [-7.98, 4.25, 10.68], [-7.98, 0.0, 12.7], [-5.99, 1.41, 12.7], [-5.99, 2.82, 14.69], [-7.98, 4.23, 14.69], [-7.98, 0.0, 16.69], [-5.99, 1.41, 16.69], [-5.99, 2.82, 18.68], [-7.98, 4.23, 18.68], [-7.98, 0.01, 20.66], [-5.99, 1.43, 20.69], [-5.99, 2.81, 22.74], [-7.98, 4.23, 22.66], [-7.97, 0.38, 24.23], [-5.97, 1.53, 24.79], [-2.0, 3.24, 7.19], [-0.0, 4.36, 6.56], [-3.99, 5.63, 8.63], [-2.0, 1.41, 8.73], [-1.99, 2.83, 10.73], [-3.99, 4.25, 10.68], [-3.99, 0.0, 12.7], [-2.0, 1.41, 12.7], [-2.0, 2.82, 14.69], [-3.99, 4.23, 14.69], [-3.99, 0.0, 16.69], [-2.0, 1.41, 16.69], [-2.0, 2.82, 18.68], [-3.99, 4.23, 18.68], [-3.99, 0.01, 20.66], [-2.0, 1.43, 20.69], [-1.99, 2.81, 22.74], [-3.99, 4.23, 22.65], [-3.98, 0.38, 24.22], [-1.99, 1.54, 24.79], [-13.97, 3.24, 7.19], [-11.98, 4.36, 6.56], [-15.96, 5.63, 8.63], [-13.97, 1.41, 8.73], [-13.97, 2.83, 10.73], [-15.97, 4.25, 10.68], [0.0, 0.0, 12.7], [-13.97, 1.41, 12.7], [-13.97, 2.82, 14.69], [0.0, 4.23, 14.69], [0.0, 0.0, 16.69], [-13.97, 1.41, 16.69], [-13.97, 2.82, 18.68], [0.0, 4.23, 18.68], [-15.96, 0.01, 20.66], [-13.97, 1.43, 20.69], [-13.96, 2.8, 22.74], [-15.96, 4.23, 22.65], [-0.0, 0.39, 24.22], [-13.97, 1.53, 24.79], [-8.31, 2.07, 49.44], [-6.71, 3.01, 47.9], [-8.31, 2.07, 46.36], [-6.71, 3.01, 43.31], [-8.31, 2.06, 41.77], [-6.71, 3.01, 40.23], [-8.31, 2.06, 37.13], [-6.71, 3.0, 35.59], [-8.31, 2.06, 34.05], [-6.71, 3.0, 31.01], [-8.31, 2.06, 29.46], [-6.71, 3.01, 27.92], [-11.5, 2.07, 49.44], [-9.91, 3.01, 47.9], [-11.5, 2.07, 46.36], [-9.9, 3.01, 43.31], [-11.5, 2.06, 41.77], [-9.9, 3.01, 40.23], [-11.5, 2.06, 37.13], [-9.9, 3.0, 35.59], [-11.5, 2.06, 34.05], [-9.9, 3.01, 31.01], [-11.5, 2.06, 29.46], [-9.9, 3.02, 27.93], [-9.91, 4.89, 49.44], [-8.31, 0.19, 47.9], [-9.91, 4.89, 46.36], [-8.31, 0.18, 43.31], [-9.9, 4.88, 41.77], [-8.31, 0.18, 40.23], [-9.9, 4.88, 37.13], [-8.31, 0.18, 35.59], [-9.9, 4.88, 34.05], [-8.31, 0.19, 31.01], [-9.9, 4.88, 29.47], [-8.3, 0.18, 27.92], [-14.7, 2.07, 49.44], [-13.1, 3.01, 47.9], [-14.7, 2.07, 46.36], [-13.1, 3.01, 43.31], [-14.69, 2.06, 41.77], [-13.1, 3.01, 40.23], [-14.69, 2.06, 37.13], [-13.1, 3.0, 35.59], [-14.69, 2.06, 34.05], [-13.09, 3.0, 31.01], [-14.69, 2.05, 29.46], [-13.09, 3.01, 27.92], [-13.1, 4.89, 49.44], [-11.5, 0.19, 47.9], [-13.1, 4.89, 46.36], [-11.5, 0.18, 43.31], [-13.1, 4.88, 41.77], [-11.5, 0.18, 40.23], [-13.1, 4.88, 37.13], [-11.5, 0.18, 35.59], [-13.1, 4.88, 34.05], [-11.5, 0.18, 31.01], [-13.1, 4.87, 29.47], [-11.51, 0.18, 27.92], [-1.92, 2.07, 49.44], [-0.33, 3.01, 47.9], [-1.92, 2.07, 46.36], [-0.32, 3.01, 43.31], [-1.92, 2.06, 41.77], [-0.32, 3.01, 40.23], [-1.92, 2.06, 37.13], [-0.32, 3.0, 35.59], [-1.92, 2.06, 34.05], [-0.32, 2.99, 31.01], [-1.92, 2.05, 29.47], [-0.32, 3.0, 27.92], [-0.33, 4.89, 49.44], [-14.7, 0.19, 47.9], [-0.33, 4.89, 46.36], [-14.69, 0.18, 43.31], [-0.32, 4.88, 41.77], [-14.69, 0.18, 40.23], [-0.32, 4.88, 37.13], [-14.69, 0.18, 35.59], [-0.32, 4.88, 34.05], [-14.69, 0.18, 31.01], [-0.32, 4.86, 29.48], [-14.7, 0.17, 27.93], [-5.12, 2.07, 49.44], [-3.52, 3.01, 47.9], [-5.12, 2.07, 46.36], [-3.52, 3.01, 43.31], [-5.11, 2.06, 41.77], [-3.52, 3.01, 40.23], [-5.11, 2.06, 37.13], [-3.52, 3.0, 35.59], [-5.11, 2.06, 34.05], [-3.52, 2.99, 31.01], [-5.11, 2.05, 29.46], [-3.52, 3.0, 27.92], [-3.52, 4.89, 49.44], [-1.92, 0.19, 47.9], [-3.52, 4.89, 46.36], [-1.92, 0.18, 43.31], [-3.52, 4.88, 41.77], [-1.92, 0.18, 40.23], [-3.52, 4.88, 37.13], [-1.92, 0.18, 35.59], [-3.52, 4.88, 34.05], [-1.92, 0.18, 31.02], [-3.52, 4.86, 29.48], [-1.92, 0.16, 27.94], [-6.71, 4.89, 49.44], [-5.12, 0.19, 47.9], [-6.71, 4.89, 46.36], [-5.11, 0.18, 43.31], [-6.71, 4.88, 41.77], [-5.11, 0.18, 40.23], [-6.71, 4.88, 37.13], [-5.11, 0.18, 35.59], [-6.71, 4.88, 34.05], [-5.11, 0.18, 31.01], [-6.71, 4.88, 29.47], [-5.1, 0.17, 27.93]], "relaxed_positions_A": [[-9.98, 3.24, 7.19], [-7.99, 4.36, 6.56], [-11.97, 5.63, 8.63], [-9.98, 1.41, 8.73], [-9.98, 2.83, 10.73], [-11.97, 4.25, 10.68], [-11.97, 0.0, 12.7], [-9.98, 1.41, 12.7], [-9.98, 2.82, 14.69], [-11.97, 4.23, 14.69], [-11.97, 0.0, 16.69], [-9.98, 1.41, 16.69], [-9.98, 2.82, 18.68], [-11.97, 4.23, 18.68], [-11.97, 0.01, 20.66], [-9.98, 1.43, 20.69], [-9.98, 2.8, 22.75], [-11.97, 4.22, 22.65], [-11.98, 0.38, 24.22], [-9.98, 1.51, 24.8], [-5.99, 3.24, 7.19], [-3.99, 4.36, 6.56], [-7.98, 5.63, 8.63], [-5.99, 1.41, 8.73], [-5.99, 2.83, 10.73], [-7.98, 4.25, 10.68], [-7.98, 0.0, 12.7], [-5.99, 1.41, 12.7], [-5.99, 2.82, 14.69], [-7.98, 4.23, 14.69], [-7.98, 0.0, 16.69], [-5.99, 1.41, 16.69], [-5.99, 2.82, 18.68], [-7.98, 4.23, 18.68], [-7.98, 0.01, 20.66], [-5.99, 1.43, 20.69], [-5.99, 2.8, 22.74], [-7.98, 4.22, 22.65], [-7.98, 0.38, 24.22], [-5.98, 1.52, 24.8], [-2.0, 3.24, 7.19], [-0.0, 4.36, 6.56], [-3.99, 5.63, 8.63], [-2.0, 1.41, 8.73], [-1.99, 2.83, 10.73], [-3.99, 4.25, 10.68], [-3.99, 0.0, 12.7], [-2.0, 1.41, 12.7], [-2.0, 2.82, 14.69], [-3.99, 4.23, 14.69], [-3.99, 0.0, 16.69], [-2.0, 1.41, 16.69], [-2.0, 2.82, 18.68], [-3.99, 4.23, 18.68], [-3.99, 0.01, 20.65], [-1.99, 1.43, 20.69], [-1.99, 2.81, 22.74], [-3.99, 4.22, 22.64], [-3.98, 0.39, 24.2], [-1.99, 1.54, 24.8], [-13.97, 3.24, 7.19], [-11.98, 4.36, 6.56], [-15.96, 5.63, 8.63], [-13.97, 1.41, 8.73], [-13.97, 2.83, 10.73], [-15.97, 4.25, 10.68], [0.0, 0.0, 12.7], [-13.97, 1.41, 12.7], [-13.97, 2.82, 14.69], [0.0, 4.23, 14.69], [0.0, 0.0, 16.69], [-13.97, 1.41, 16.69], [-13.97, 2.82, 18.68], [0.0, 4.23, 18.68], [-15.96, 0.01, 20.65], [-13.97, 1.43, 20.69], [-13.96, 2.8, 22.74], [-15.96, 4.22, 22.64], [-0.0, 0.39, 24.2], [-13.97, 1.53, 24.8], [-8.31, 2.03, 49.51], [-6.71, 2.98, 47.97], [-8.31, 2.03, 46.43], [-6.71, 2.97, 43.38], [-8.31, 2.02, 41.84], [-6.71, 2.97, 40.3], [-8.31, 2.02, 37.2], [-6.71, 2.97, 35.66], [-8.31, 2.02, 34.12], [-6.71, 3.0, 31.01], [-8.31, 2.06, 29.47], [-6.71, 3.01, 27.94], [-11.5, 2.03, 49.51], [-9.91, 2.98, 47.97], [-11.5, 2.03, 46.43], [-9.9, 2.97, 43.38], [-11.5, 2.02, 41.84], [-9.9, 2.97, 40.3], [-11.5, 2.02, 37.2], [-9.9, 2.97, 35.66], [-11.5, 2.02, 34.12], [-9.9, 3.01, 31.01], [-11.5, 2.06, 29.47], [-9.91, 3.02, 27.94], [-9.91, 4.85, 49.51], [-8.31, 0.15, 47.97], [-9.91, 4.85, 46.43], [-8.31, 0.15, 43.38], [-9.9, 4.85, 41.84], [-8.31, 0.15, 40.3], [-9.9, 4.84, 37.2], [-8.31, 0.15, 35.66], [-9.9, 4.85, 34.12], [-8.31, 0.19, 31.01], [-9.91, 4.88, 29.47], [-8.3, 0.18, 27.93], [-14.7, 2.03, 49.51], [-13.1, 2.98, 47.97], [-14.7, 2.03, 46.43], [-13.1, 2.97, 43.38], [-14.69, 2.02, 41.84], [-13.1, 2.97, 40.3], [-14.69, 2.02, 37.2], [-13.1, 2.97, 35.66], [-14.69, 2.02, 34.12], [-13.1, 3.0, 31.01], [-14.69, 2.05, 29.47], [-13.1, 3.01, 27.94], [-13.1, 4.85, 49.51], [-11.5, 0.15, 47.97], [-13.1, 4.85, 46.43], [-11.5, 0.15, 43.38], [-13.1, 4.85, 41.84], [-11.5, 0.15, 40.3], [-13.1, 4.84, 37.2], [-11.5, 0.15, 35.66], [-13.1, 4.85, 34.12], [-11.5, 0.19, 31.01], [-13.1, 4.88, 29.48], [-11.51, 0.18, 27.93], [-1.92, 2.03, 49.51], [-0.33, 2.98, 47.97], [-1.92, 2.03, 46.43], [-0.32, 2.97, 43.38], [-1.92, 2.02, 41.84], [-0.32, 2.97, 40.3], [-1.92, 2.02, 37.2], [-0.32, 2.97, 35.66], [-1.92, 2.02, 34.12], [-0.32, 2.99, 31.02], [-1.92, 2.04, 29.47], [-0.33, 3.0, 27.93], [-0.33, 4.85, 49.51], [-14.7, 0.15, 47.97], [-0.33, 4.85, 46.43], [-14.69, 0.15, 43.38], [-0.32, 4.85, 41.84], [-14.69, 0.15, 40.3], [-0.32, 4.84, 37.2], [-14.69, 0.15, 35.66], [-0.32, 4.85, 34.12], [-14.69, 0.18, 31.02], [-0.33, 4.87, 29.49], [-14.7, 0.16, 27.95], [-5.12, 2.03, 49.51], [-3.52, 2.98, 47.97], [-5.12, 2.03, 46.43], [-3.52, 2.97, 43.38], [-5.11, 2.02, 41.84], [-3.52, 2.97, 40.3], [-5.11, 2.02, 37.2], [-3.52, 2.97, 35.66], [-5.11, 2.02, 34.12], [-3.52, 2.99, 31.02], [-5.12, 2.05, 29.47], [-3.52, 3.0, 27.93], [-3.52, 4.85, 49.51], [-1.92, 0.15, 47.97], [-3.52, 4.85, 46.43], [-1.92, 0.15, 43.38], [-3.52, 4.85, 41.84], [-1.92, 0.15, 40.3], [-3.52, 4.84, 37.2], [-1.92, 0.15, 35.66], [-3.52, 4.85, 34.12], [-1.92, 0.17, 31.02], [-3.52, 4.87, 29.49], [-1.92, 0.16, 27.95], [-6.71, 4.85, 49.51], [-5.12, 0.15, 47.97], [-6.71, 4.85, 46.43], [-5.11, 0.15, 43.38], [-6.71, 4.85, 41.84], [-5.11, 0.15, 40.3], [-6.71, 4.84, 37.2], [-5.11, 0.15, 35.66], [-6.71, 4.85, 34.12], [-5.12, 0.18, 31.02], [-6.71, 4.88, 29.48], [-5.11, 0.17, 27.94]], "largest_force_eV_per_A": 0.028}, "run_times": ["structure search with the learned potential PET-MAD and D3 (200 atoms): 191 s on 16 vCPUs (AMD EPYC).", "r²SCAN+rVV10 potentials and edges of a bulk crystal in our DFT code, 2 runs (2 to 6 atoms): 5 s each on 16 vCPUs (Intel Xeon).", "HSE06 band edges of a bulk crystal in our DFT code, 2 runs (2 to 6 atoms): 6 s each on 16 vCPUs (AMD EPYC).", "r²SCAN+rVV10 relaxation of a slab in our DFT code, 3 runs (80 to 200 atoms): 79 to 678 s each on 16 vCPUs (AMD EPYC).", "r²SCAN+rVV10 single point of a slab in our DFT code, 3 runs (80 to 200 atoms): 67 to 424 s each on 16 vCPUs (AMD EPYC)."]}